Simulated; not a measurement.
{"series": "Adsorption of compounds of C on bare rutile TiO₂(110)", "what_changes": "the ligands", "about": "These values are gathered from the members' own records, and the series may have further members that aren't given here. A pair of members is compared in the methods that have both. The methods disagree on it if two put it in opposite orders, each by more than any stated margin, and it's otherwise too close to tell if one is within that margin. Signs are counted likewise. A percentage is null where the mean size is within the margin. Agreement between methods doesn't show that they're right.", "quantities": [{"quantity": "adsorption energy, in eV", "methods_and_checks": ["Plane-wave PAW DFT, with one adsorbate in a periodic slab's cell. A learned potential proposed the poses, r²SCAN+rVV10 relaxed the best, and the other functionals took its lowest structure, which they relaxed again on metals and left as it was elsewhere, so another form may be lower in them. Each value is for the lowest structure found in which the adsorbate stays whole, counted from the clean slab and the free adsorbate, and is negative for binding. A member that reacted in every start, or in effect in its lowest structure, is missing. Reactions weren't searched for and no barrier was calculated, so a member with no remark on a lower product may be only metastable too. Members can also differ in their cell, as each one's coverage shows, and unlike surfaces in their slab's thickness and in how fully they're ended."], "members": [{"member": "CH4", "note": "0.9 per nm²; C partly bonded to the surface's Ti at 3.02 Å", "r²SCAN+rVV10": -0.3, "rev-vdW-DF2": -0.23, "RPBE-D3": -0.3, "HSE06-D3": -0.33, "ωB97M-V": -0.32}, {"member": "CHF3", "note": "0.9 per nm²; F bonded to the surface's Ti at 2.51 Å; its class is unchecked against measurements", "r²SCAN+rVV10": -0.67, "rev-vdW-DF2": -0.48, "RPBE-D3": -0.34, "HSE06-D3": -0.52, "ωB97M-V": -0.66}, {"member": "CF4", "note": "0.9 per nm²; F partly bonded to the surface's Ti at 2.65 Å; its class is unchecked against measurements", "r²SCAN+rVV10": -0.43, "rev-vdW-DF2": -0.28, "RPBE-D3": -0.15, "HSE06-D3": -0.3, "ωB97M-V": -0.42}], "agreement": {"margin": 0.05, "all methods": {"on_each_member's_sign": {"agree": 3, "disagree": 0}, "on_each_pair's_order": {"agree": 1, "disagree": 1, "too_close_to_tell": 1}}, "rev-vdW-DF2 against r²SCAN+rVV10": {"on_each_member's_sign": {"agree": 3, "disagree": 0}, "on_each_pair's_order": {"agree": 2, "disagree": 0, "too_close_to_tell": 1}, "mean_difference": 0.137, "mean_absolute_difference_as_percent_of_the_mean_size": 29.3, "mean_absolute_difference_in_changes_between_members_as_percent_of_their_mean_size": 32.4}, "RPBE-D3 against r²SCAN+rVV10": {"on_each_member's_sign": {"agree": 3, "disagree": 0}, "on_each_pair's_order": {"agree": 1, "disagree": 1, "too_close_to_tell": 1}, "mean_difference": 0.203, "mean_absolute_difference_as_percent_of_the_mean_size": 43.6, "mean_absolute_difference_in_changes_between_members_as_percent_of_their_mean_size": 89.2}, "HSE06-D3 against r²SCAN+rVV10": {"on_each_member's_sign": {"agree": 3, "disagree": 0}, "on_each_pair's_order": {"agree": 2, "disagree": 0, "too_close_to_tell": 1}, "mean_difference": 0.0833, "mean_absolute_difference_as_percent_of_the_mean_size": 22.1, "mean_absolute_difference_in_changes_between_members_as_percent_of_their_mean_size": 48.6}, "ωB97M-V against r²SCAN+rVV10": {"on_each_member's_sign": {"agree": 3, "disagree": 0}, "on_each_pair's_order": {"agree": 3, "disagree": 0}, "mean_difference": 0.0, "mean_absolute_difference_as_percent_of_the_mean_size": 2.9, "mean_absolute_difference_in_changes_between_members_as_percent_of_their_mean_size": 8.1}}}]}